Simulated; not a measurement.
{"material": "Pm-3m LaCd(100) on F-43m ZrCoBi(100)", "family": "metals on semiconductors and insulators", "design": {"substrate": "ZrCoBi", "film": "LaCd", "fit": 1}, "method": "One abrupt interface between two stoichiometric slabs in vacuum, at 0 K, with the film strained to the substrate. Indices are on the axes of each space group's standard setting. Each crystal was relaxed beforehand in r²SCAN+rVV10 in VASP. The learned potential PET-MAD ranked its faces and endings, and with D3 chose the arrangement, and but for magnetic metals and some other magnets set the film's thinning and inner displacements and each slab's far face, which DFT holds as they are. r²SCAN+rVV10 in our DFT code (PAW, 480 eV, dipole correction) relaxed up to 6 Å on each side of the interface, and the same atoms of each slab alone, for up to three pairs of endings. The values are those of the pair with the highest work of separation less the cost of its two cuts, which is the potential's less what the bare slabs gain in DFT. Band edges are those of the unstrained bulk crystals in HSE06, plus any spin–orbit shift from r²SCAN in VASP, lined up by the atoms' potentials in each slab's middle, and followed to the interface along any field there.", "check_against_measurements": {"summary": "The barriers were compared with published measurements on 249 pairs, whatever face was measured and with a pair's two barriers related by its measured gap, and were 0.45 eV off for electrons and 0.53 for holes (root mean square), with the largest misses on wide gaps. Their differences between two substrates under one metal beat predicting none, though for electrons only narrowly without the gaps of over 5 eV, but those between two metals on one substrate didn't: they were 0.44 eV off against 0.38, though 70% of those measured at 0.2 eV or more had the right sign. The works were compared with those of 62 pairs, mostly from liquid drops on ceramics or glass and then raised by 28% (the median by which the solid metals' calculated surface energies exceed their liquids' measured surface tensions), and were 0.76 J/m² too high on average, most of all on nitrides, SiC and diamond, and their differences were worse than predicting none (1.04 against 0.54 J/m²). The dipole is unchecked. Where two metals' barriers were calculated to differ by 0.65 eV or more, the measured difference was typically a third of that, so a ranking of metals is the calculation's, and may not hold in real contacts. The 25 electron barriers that were calculated at 0.6 eV or less, with 1.5 eV or more for holes, were 0.5 eV too low on average. About a fifth of the library was added after this comparison: most of its magnets, ordered alloys and semimetals, every crystal of over 24 atoms, and those with Pr, Nd or a noble gas. Eleven electron barriers with those metals, seven of them Cr's, were then 0.77 eV off, or 0.43 without Cr on BN, which was 2.2 eV too low. Three more were stopped unfinished.", "properties": {"electron barrier": {"bar": "missed, with an error in a change of substrate of 0.63 eV, against a bar of 0.40 and 1.31 for predicting no change", "least_change_taken_as_resolved": "0.65 eV"}, "hole barrier": {"bar": "missed, with an error in a change of substrate of 0.80 eV, against a bar of 0.40 and 1.71 for predicting no change", "least_change_taken_as_resolved": "0.8 eV"}}, "failed": {"a barrier's change between two metals on one substrate": "an error of 0.44 eV, against a bar of 0.40 and 0.38 for predicting no change", "work of separation": "an error in a change of 1.04 J/m², against a bar of 0.45 and 0.54 for predicting no change"}}, "known_limit": "Against measurements of liquid metals on crystals with a gap, this method's works of separation did worse than predicting no change. They are those of ideal, clean faces, and can be many times the measured ones, above all on diamond, SiC and nitrides. Our DFT code often warns that a k-mesh, which is shifted off Γ, lacks the crystal's symmetry. For 107 bulk crystals with that warning, the HSE06 gaps were within 0.1 eV of VASP's. Its effect on the slabs is untested.", "warnings": ["Nothing tests how far the two crystals would react in time, or whether this interface could be grown. Other faces, endings or oxygen contents can give very different values."], "caution": "Some of these results are doubtful; see the notes after them.", "substrate": {"formula": "ZrCoBi", "space_group": "F-43m", "lattice_lengths_A": [6.167, 6.167, 6.167], "face": "(100)", "cells_in_the_ending": 2, "outer_planes_before_relaxing": "Co, Zr₂Bi₂ at 1.5 Å", "on_the_relaxed_bare_face": "each element's outermost atom lies at a depth of 0.0 Å for Co, 1.0 Å for Bi and 1.3 Å for Zr", "hse06_gap_eV": 1.3, "r2scan_rvv10_gap_without_spin_orbit_coupling_eV": 1.14, "spin_orbit_coupling_included": true, "bare_ionisation_energy_eV": 4.37, "bare_electron_affinity_eV": 3.08}, "film": {"formula": "LaCd", "space_group": "Pm-3m", "lattice_lengths_A": [3.905, 3.905, 3.905], "face": "(100)", "cells_in_the_ending": 1, "outer_planes_before_relaxing": "La, Cd at 2.0 Å", "on_the_relaxed_bare_face": "each element's outermost atom lies at a depth of 0.0 Å for La and 1.7 Å for Cd", "note": "The lattice lengths are the unstrained crystal's, and the bare levels the strained film's.", "bare_work_function_eV": 2.85}, "fit": "5 cells of LaCd(100) on 4 of ZrCoBi(100), with [02-1] along [01-1], in 76.1 Å² and 126 atoms; the film is strained by −0.1% and −0.1% in the plane and +0.3% along its normal", "values": {"electron_barrier_eV": 0.29, "hole_barrier_eV": 1.0, "work_of_separation_J_per_m2": 2.32, "shortest_distance_across_A": 2.24, "interface_dipole_eV": -0.52}, "standard_errors": {}, "definitions": {"electron_barrier_eV": "The substrate's conduction edge less the Fermi level.", "hole_barrier_eV": "The Fermi level less the substrate's valence edge.", "work_of_separation_J_per_m2": "The energy to part the interface into two relaxed slabs, with the film still strained.", "shortest_distance_across_A": "The shortest distance between an atom of the substrate and one of the film.", "interface_dipole_eV": "How far joining raises the film's levels against the substrate's, from where a common vacuum level puts them."}, "search": ["the learned potential PET-MAD, with D3's dispersion, relaxed 32 placings of 2 pairs of endings, and has a work of separation of 2.26 J/m² for this one", "ZrCoBi(100) is made neutral by a partly filled outer plane, and ends, before relaxing and in 2 cells of its face, in Co, Zr₂Bi₂ at 1.5 Å", "LaCd ends, before relaxing and in one cell of its face, in La, Cd at 2.0 Å"], "other_endings": ["in the same DFT with LaCd ending in Cd, La at 2.0 Å, which ranks 0.36 J/m² behind: electron barrier 0.47 eV, hole barrier 0.83 eV, dipole +0.43 eV and work of separation 1.97 J/m², with a bare work function of 3.97 eV for LaCd and Cd–Co nearest across (its joined cell's furthest atom, of Cd, moved 0.83 Å; less sure, for states deep in a bare slab's gap and a slab that may have changed form)"], "bonding": "shortest distance across 2.24 Å (La–Co, the film's atom first); contacts within 1.17 times their covalent radii and 0.7 Å of both atoms' shortest: La–Co 2.6 per nm² at 2.24–2.26 Å, La–Bi 5.3 per nm² at 3.15–3.44 Å, La–Zr 3.9 per nm² at 3.73–3.82 Å", "structure": {"cell_A": [[0.0, 8.722, 0.0], [-8.722, 0.0, 0.0], [0.0, 0.0, 50.4]], "symbols": "Co Zr Bi Zr Bi Co Co Zr Bi Zr Bi Co Co Zr Bi Zr Bi Co Co Zr Bi Zr Bi Co Co Zr Bi Zr Bi Co Co Zr Bi Zr Bi Co Co Zr Bi Zr Bi Co Co Zr Bi Zr Bi Co Co Zr Bi Zr Bi Co Co Zr Bi Zr Bi Co Co Zr Bi Zr Bi Co Co Zr Bi Zr Bi Co Co Zr Bi Zr Bi Co Co Zr Bi Zr Bi Co Co Zr Bi Zr Bi Co Co Zr Bi Zr Bi Co Cd La Cd La Cd La Cd La Cd La Cd La Cd La Cd La Cd La Cd La Cd La Cd La Cd La Cd La Cd La", "substrate_atoms": 96, "positions_from_the_learned_potential_A": [[-8.72, 6.55, 7.47], [-6.34, 2.19, 8.81], [-8.72, 4.16, 8.46], [-2.38, 2.19, 8.81], [-8.72, 0.21, 8.46], [-2.18, 4.37, 10.21], [-6.54, 4.37, 10.21], [-0.0, 8.72, 11.67], [-2.18, 2.19, 11.78], [-8.72, 4.37, 11.67], [-2.19, 6.55, 11.78], [-0.0, 6.54, 13.27], [0.0, 2.18, 13.27], [-6.54, 2.18, 14.81], [-0.0, 4.36, 14.81], [-2.18, 2.18, 14.81], [0.0, 0.0, 14.81], [-2.18, 4.36, 16.35], [-6.54, 4.36, 16.35], [-0.0, 0.0, 17.89], [-2.18, 2.18, 17.89], [0.0, 4.36, 17.89], [-6.54, 2.18, 17.89], [0.0, 6.54, 19.44], [0.0, 2.18, 19.44], [-6.54, 2.18, 20.98], [0.0, 4.36, 20.98], [-2.18, 2.18, 20.98], [0.0, 0.0, 20.98], [-2.18, 4.36, 22.52], [-6.54, 4.36, 22.52], [-0.0, 0.0, 24.06], [-2.18, 2.18, 24.06], [0.0, 4.36, 24.06], [-6.54, 2.18, 24.06], [0.0, 6.54, 25.6], [0.0, 2.18, 25.6], [-6.56, 2.18, 27.12], [-0.02, 4.37, 27.1], [-6.53, 6.54, 27.11], [-0.02, 8.71, 27.11], [-2.19, 4.36, 28.72], [-6.55, 4.36, 28.58], [-8.69, 0.15, 30.12], [-2.33, 2.17, 30.43], [-8.72, 4.24, 30.1], [-6.44, 2.18, 30.17], [-8.68, 2.35, 31.77], [-4.36, 2.19, 7.47], [-1.97, 6.55, 8.81], [-4.36, 8.52, 8.46], [-6.74, 6.55, 8.81], [-4.36, 4.57, 8.46], [-6.54, 0.01, 10.21], [-2.18, 0.01, 10.21], [-4.36, 4.36, 11.67], [-6.54, 6.55, 11.78], [-4.36, 0.01, 11.67], [-6.55, 2.18, 11.78], [-4.36, 2.18, 13.27], [-4.36, 6.54, 13.27], [-2.18, 6.54, 14.81], [-4.36, 0.0, 14.81], [-6.54, 6.54, 14.81], [-4.36, 4.36, 14.81], [-6.54, 0.0, 16.35], [-2.18, 0.0, 16.35], [-4.36, 4.36, 17.89], [-6.54, 6.54, 17.89], [-4.36, 0.0, 17.89], [-2.18, 6.54, 17.89], [-4.36, 2.18, 19.44], [-4.36, 6.54, 19.44], [-2.18, 6.54, 20.98], [-4.36, 0.0, 20.98], [-6.54, 6.54, 20.98], [-4.36, 4.36, 20.98], [-6.54, 0.0, 22.52], [-2.18, 0.0, 22.52], [-4.36, 4.36, 24.06], [-6.54, 6.54, 24.06], [-4.36, 0.0, 24.06], [-2.18, 6.54, 24.06], [-4.36, 2.18, 25.6], [-4.36, 6.54, 25.6], [-2.19, 6.53, 27.22], [-4.35, 0.0, 27.11], [-2.17, 2.18, 27.21], [-4.35, 4.35, 27.09], [-6.54, 8.72, 28.63], [-2.18, 8.71, 28.75], [-4.4, 4.45, 30.09], [-6.66, 6.55, 30.18], [-4.4, 8.6, 30.14], [-2.04, 6.56, 30.48], [-4.46, 6.38, 31.71], [-6.7, 8.61, 42.93], [-0.59, 0.75, 41.11], [-6.69, 8.62, 39.14], [-0.65, 0.78, 37.17], [-6.76, 8.59, 35.26], [-0.66, 0.87, 33.44], [-3.21, 1.63, 42.93], [-5.83, 2.5, 41.11], [-3.21, 1.64, 39.14], [-5.9, 2.45, 37.22], [-3.31, 1.81, 35.27], [-5.89, 2.48, 33.24], [-4.95, 5.12, 42.93], [-7.57, 5.99, 41.11], [-4.95, 5.13, 39.14], [-7.49, 6.0, 37.23], [-4.97, 4.96, 35.29], [-7.46, 6.03, 33.19], [-1.46, 6.86, 42.93], [-4.08, 7.73, 41.11], [-1.46, 6.87, 39.14], [-4.03, 7.75, 37.16], [-1.27, 6.77, 35.26], [-4.04, 7.65, 33.55], [-8.44, 3.37, 42.93], [-2.34, 4.24, 41.11], [-8.44, 3.38, 39.14], [-2.33, 4.28, 37.2], [-8.42, 3.52, 35.22], [-2.29, 4.3, 33.1]], "relaxed_positions_A": [[-8.72, 6.55, 7.47], [-6.34, 2.19, 8.81], [-8.72, 4.16, 8.46], [-2.38, 2.19, 8.81], [-8.72, 0.21, 8.46], [-2.18, 4.37, 10.21], [-6.54, 4.37, 10.21], [0.0, 8.72, 11.67], [-2.18, 2.19, 11.78], [-8.72, 4.37, 11.67], [-2.19, 6.55, 11.78], [0.0, 6.54, 13.27], [0.0, 2.18, 13.27], [-6.54, 2.18, 14.81], [0.0, 4.36, 14.81], [-2.18, 2.18, 14.81], [0.0, 0.0, 14.81], [-2.18, 4.36, 16.35], [-6.54, 4.36, 16.35], [0.0, 0.0, 17.89], [-2.18, 2.18, 17.89], [0.0, 4.36, 17.89], [-6.54, 2.18, 17.89], [0.0, 6.54, 19.44], [0.0, 2.18, 19.44], [-6.54, 2.18, 20.98], [0.0, 4.36, 20.98], [-2.18, 2.18, 20.98], [0.0, 0.0, 20.98], [-2.18, 4.36, 22.52], [-6.54, 4.36, 22.52], [0.0, 0.0, 24.06], [-2.18, 2.18, 24.06], [0.0, 4.36, 24.06], [-6.54, 2.18, 24.06], [0.0, 6.54, 25.6], [0.0, 2.18, 25.6], [-6.57, 2.18, 27.14], [-0.01, 4.37, 27.09], [-6.52, 6.53, 27.14], [-0.01, 8.71, 27.11], [-2.19, 4.36, 28.72], [-6.55, 4.35, 28.61], [-8.71, 0.21, 30.13], [-2.39, 2.17, 30.49], [-8.73, 4.18, 30.1], [-6.4, 2.17, 30.23], [-8.71, 2.38, 31.79], [-4.36, 2.19, 7.47], [-1.97, 6.55, 8.81], [-4.36, 8.52, 8.46], [-6.74, 6.55, 8.81], [-4.36, 4.57, 8.46], [-6.54, 0.01, 10.21], [-2.18, 0.01, 10.21], [-4.36, 4.36, 11.67], [-6.54, 6.55, 11.78], [-4.36, 0.01, 11.67], [-6.55, 2.18, 11.78], [-4.36, 2.18, 13.27], [-4.36, 6.54, 13.27], [-2.18, 6.54, 14.81], [-4.36, 0.0, 14.81], [-6.54, 6.54, 14.81], [-4.36, 4.36, 14.81], [-6.54, 0.0, 16.35], [-2.18, 0.0, 16.35], [-4.36, 4.36, 17.89], [-6.54, 6.54, 17.89], [-4.36, 0.0, 17.89], [-2.18, 6.54, 17.89], [-4.36, 2.18, 19.44], [-4.36, 6.54, 19.44], [-2.18, 6.54, 20.98], [-4.36, 0.0, 20.98], [-6.54, 6.54, 20.98], [-4.36, 4.36, 20.98], [-6.54, 0.0, 22.52], [-2.18, 0.0, 22.52], [-4.36, 4.36, 24.06], [-6.54, 6.54, 24.06], [-4.36, 0.0, 24.06], [-2.18, 6.54, 24.06], [-4.36, 2.18, 25.6], [-4.36, 6.54, 25.6], [-2.2, 6.54, 27.26], [-4.35, 0.01, 27.11], [-2.17, 2.18, 27.24], [-4.35, 4.35, 27.09], [-6.54, 8.72, 28.66], [-2.19, 8.72, 28.77], [-4.39, 4.51, 30.09], [-6.71, 6.54, 30.22], [-4.39, 8.51, 30.13], [-1.99, 6.54, 30.56], [-4.45, 6.29, 31.78], [-6.67, 8.65, 42.93], [-0.57, 0.8, 41.1], [-6.67, 8.66, 39.14], [-0.55, 0.83, 37.19], [-6.68, 8.63, 35.3], [-0.54, 0.92, 33.42], [-3.18, 1.67, 42.93], [-5.8, 2.55, 41.1], [-3.18, 1.69, 39.14], [-5.84, 2.56, 37.21], [-3.2, 1.74, 35.35], [-5.71, 2.57, 33.27], [-4.93, 5.16, 42.93], [-7.54, 6.03, 41.1], [-4.92, 5.17, 39.14], [-7.5, 6.03, 37.23], [-4.98, 5.15, 35.3], [-7.65, 6.05, 33.19], [-1.44, 6.91, 42.93], [-4.06, 7.78, 41.1], [-1.44, 6.92, 39.14], [-4.05, 7.79, 37.19], [-1.37, 6.88, 35.35], [-4.05, 7.72, 33.45], [-8.41, 3.42, 42.93], [-2.31, 4.29, 41.1], [-8.41, 3.43, 39.14], [-2.32, 4.3, 37.17], [-8.37, 3.49, 35.3], [-2.28, 4.3, 33.17]], "largest_force_eV_per_A": 0.066}, "notes_on_the_results": {"warnings": ["Alone, the slab of ZrCoBi has states deep in its gap, as a face that isn't fully reconstructed does. Its bare levels, the dipole and the work may therefore be far from a real surface's, and so may the line-up where the crystals hardly bond."]}, "run_times": ["structure search with the learned potential PET-MAD and D3 (126 atoms): 119 s on 16 vCPUs (AMD EPYC).", "r²SCAN+rVV10 potentials and edges of a bulk crystal in our DFT code (3 atoms): 6 s on 16 vCPUs (AMD EPYC).", "HSE06 band edges of a bulk crystal in our DFT code (3 atoms): 12 s on 16 vCPUs (Intel Xeon).", "r²SCAN+rVV10 relaxation of a slab in our DFT code, 2 runs (96 to 126 atoms): 240 to 1,011 s each on 16 vCPUs (Intel Xeon).", "r²SCAN+rVV10 single point of a slab in our DFT code (126 atoms): 196 s on 60 vCPUs (AMD EPYC).", "r²SCAN+rVV10 single point of a slab in our DFT code (96 atoms): 236 s on 16 vCPUs (Intel Xeon).", "r²SCAN+rVV10 relaxation of a slab in our DFT code, 3 runs (30 to 126 atoms): 109 to 6,439 s each on 16 vCPUs (Intel Xeon).", "r²SCAN+rVV10 single point of a slab in our DFT code, 2 runs (30 atoms): 168 to 188 s each on 16 vCPUs (Intel Xeon).", "r²SCAN+rVV10 single point of a slab in our DFT code (126 atoms): 1,604 s on 60 vCPUs (Intel Xeon)."]}